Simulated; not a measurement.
{"title": "Diffusion of P through orthorhombic MoN, as an interstitial", "series": ["Light impurities in orthorhombic MoN, between the sites", "P in conducting nitrides, between the sites"], "method": "Plane-wave PAW DFT in VASP 6.6.1, in a neutral periodic cell of the ideal crystal, of fixed size, with no spin–orbit coupling. The supercells have no spin, though PBEsol tested the guest's main structures for a moment. The learned potentials PET-OMat-S 1.0 and PET-MAD-S 1.6 proposed structures and shaped the optimiser's steps, and give none of the values. r²SCAN relaxed them with quicker settings: a coarse 2×2×2 k-mesh, a smearing of 0.2 eV, a cutoff of 400 eV, and softer PAW datasets, some with fewer semicore shells. Those also gave the guest's force constants, by central differences with the host held still. Its final energies are single points at 500 eV, with the recommended or harder datasets, on a 6×6×5 mesh in the coarse mesh's density (Harris's energy), extrapolated from a smearing of 0.1 eV to none. For those each structure was given any symmetry that it had within 0.1 Å, and stretched to those datasets' lattice, which was relaxed at 800 eV. r²SCAN+rVV10, PBEsol and RPBE gave single points at those structures on the coarse mesh, stretched to each one's own lattice (for r²SCAN+rVV10 only to first order, by the pressure), and take r²SCAN's correction for the mesh and its force constants. Each relaxed its own gases and elements.", "search": "Between them the potentials found 58 forms and tried 281 paths. r²SCAN's runs on those that could matter numbered 100 for single points, 8 for relaxations and 13 for searches for saddles. Each new saddle that converged was followed down to its ends. Twenty random cases were searched again, harder and from another seed but with the same potentials. They gave no path that was over 0.02 eV (1%) lower. The guest may push out a host atom that stays near, but the crystal has no other defect. In a real film, grain boundaries are often much faster than the lattice.", "definitions": "A migration barrier is the highest saddle of the lowest path found on which the guest can travel without end in those directions, over its lowest form. Directions are on the conventional cell's three axes. The diffusivity is a lone interstitial's, from harmonic transition-state theory for each hop found, summed over the crystal's network of them. It counts only the guest's own vibrations, and leaves out the host's, tunnelling, recrossing, expansion, melting and changes of phase. The theory fails where a barrier is under a few kT, and an error of 0.1 eV is 0.75 decades at 400 °C. The activation energy and D₀ are those of the tangent to ln D against 1/kT. The permeability is the interstitials' steady flux times a film's thickness, with 1 bar of each named gas on one side and no guest on the other. It assumes a dilute solution, surfaces in equilibrium with the gases, and that no compound of the guest forms, so under a reactive gas it's only a coefficient, to be scaled down to the guest's real activity. A relaxation volume is the defect's swelling of the crystal at a fixed shape: the rise in the cell's pressure times its volume, over the bulk modulus for an even scaling of the perfect crystal. A free crystal's can differ much where the crystal is anisotropic or its atoms shift under pressure, and a small one even in sign. The strain energy is roughly what the even swelling would release, and hasn't been taken off.", "known_errors": "We found no sound measurement for this sort of guest and host, so these values are unchecked. In tests, a still finer mesh moved barriers by up to 0.04 eV (3%) in eight cases, harder datasets at 600 eV by up to 0.01 eV (1%) in six, and a self-consistent density by as much in five. The fine mesh's own correction can be 0.2 eV (about 10%), so the path that the coarse one chose may not be quite the lowest. The cell's size wasn't tested. Relaxation volumes come from the coarse mesh, and were up to 12% off for five interstitials, and probably about 20% for copper's vacancy, though one doubtful test gave 50%. A hop that seemed to lie well under the highest had only one single point, which can miss its top.", "doubts": ["Some of these results are doubtful; see the notes after them."], "host": {"name": "orthorhombic MoN", "structure": "MnP type, a distortion of the NiAs stacking, as a model of the hexagonal δ phase, which is unstable at 0 K in r²SCAN", "space_group": "Pnma (62)", "r²SCAN lattice constants, Å": [5.625, 2.857, 5.024], "r²SCAN bulk modulus, under a uniform stretch with no relaxation, GPa": 370, "supercell": "96 sites, about 10 Å or more from their images", "formation energy, eV per atom": {"r²SCAN": -0.5, "r²SCAN+rVV10": -0.58, "PBEsol": -0.61, "RPBE": -0.23}, "r²SCAN mean Bader charges, e": {"Mo": 1.46, "N": -1.46}}, "traps": "In r²SCAN, the Mo vacancy binds this guest by 1.89 eV. In r²SCAN, the N vacancy binds this guest by 4.37 eV. With vacancies in equilibrium, r²SCAN has at most about 10^-16 of the guests as interstitials at 400 °C. So a measured diffusivity would be that much lower, unless the guest moves faster with vacancies, which wasn't calculated. Such traps lower the effective diffusivity, but not the steady permeation by interstitials.", "values": {"migration barrier within the (1 0 0) plane, eV": {"static": {"r²SCAN": 3.3, "r²SCAN+rVV10": 3.29, "PBEsol": 3.38, "RPBE": 3.26}, "with zero-point energies": {"r²SCAN": 3.28, "r²SCAN+rVV10": 3.27, "PBEsol": 3.37, "RPBE": 3.24}}, "migration barrier in all three dimensions, eV": {"static": {"r²SCAN": 3.85, "r²SCAN+rVV10": 3.92, "PBEsol": 4.25, "RPBE": 3.79}, "with zero-point energies": {"r²SCAN": 3.83, "r²SCAN+rVV10": 3.91, "PBEsol": 4.23, "RPBE": 3.78}}, "agreement": "r²SCAN, r²SCAN+rVV10, PBEsol and RPBE put the lowest static barrier from 3.26 to 3.38 eV, a spread of 4% of r²SCAN's value.", "diffusivity in the fastest direction": {"direction, in r²SCAN at 400 °C": "along [0 0 1]", "log₁₀ D, with D in m²/s": {"100 °C": {"r²SCAN": -50.9, "r²SCAN+rVV10": -50.7, "PBEsol": -51.9, "RPBE": -50.2}, "400 °C": {"r²SCAN": -31.2, "r²SCAN+rVV10": -31.1, "PBEsol": -31.7, "RPBE": -30.7}, "800 °C": {"r²SCAN": -22.2, "r²SCAN+rVV10": -22.1, "PBEsol": -22.3, "RPBE": -21.8}}, "activation energy at 400 °C, eV": {"r²SCAN": 3.26, "r²SCAN+rVV10": 3.24, "PBEsol": 3.36, "RPBE": 3.23}, "log₁₀ D₀ at 400 °C, with D₀ in m²/s": {"r²SCAN": -6.8, "r²SCAN+rVV10": -6.8, "PBEsol": -6.6, "RPBE": -6.6}}, "diffusivity in the slowest direction": {"direction, in r²SCAN at 400 °C": "along [1 0 0]", "log₁₀ D, with D in m²/s": {"100 °C": {"r²SCAN": -58.4, "r²SCAN+rVV10": -59.3, "PBEsol": -63.7, "RPBE": -57.6}, "400 °C": {"r²SCAN": -35.3, "r²SCAN+rVV10": -35.8, "PBEsol": -38.2, "RPBE": -34.8}, "800 °C": {"r²SCAN": -24.7, "r²SCAN+rVV10": -24.9, "PBEsol": -26.3, "RPBE": -24.2}}, "activation energy at 400 °C, eV": {"r²SCAN": 3.83, "r²SCAN+rVV10": 3.9, "PBEsol": 4.25, "RPBE": 3.79}, "log₁₀ D₀ at 400 °C, with D₀ in m²/s": {"r²SCAN": -6.6, "r²SCAN+rVV10": -6.6, "PBEsol": -6.4, "RPBE": -6.4}}, "log₁₀ of the permeability in the fastest direction, in atoms m⁻¹ s⁻¹": {"under P₂": {"100 °C": {"r²SCAN": -76.0, "r²SCAN+rVV10": -74.9, "PBEsol": -75.7, "RPBE": -74.8}, "400 °C": {"r²SCAN": -34.4, "r²SCAN+rVV10": -33.8, "PBEsol": -34.2, "RPBE": -33.7}, "800 °C": {"r²SCAN": -15.1, "r²SCAN+rVV10": -14.7, "PBEsol": -14.9, "RPBE": -14.7}}, "under PH₃ and H₂": {"100 °C": {"r²SCAN": -82.3, "r²SCAN+rVV10": -81.3, "PBEsol": -83.3, "RPBE": -79.0}, "400 °C": {"r²SCAN": -35.4, "r²SCAN+rVV10": -34.9, "PBEsol": -36.0, "RPBE": -33.6}, "800 °C": {"r²SCAN": -13.6, "r²SCAN+rVV10": -13.3, "PBEsol": -14.0, "RPBE": -12.5}}}}, "the lowest form, in r²SCAN": {"form": "The guest is on a site of N, 0.03 Å from its centre. Site with no atom of its own within 0.7 Å: N (3.4 Å from the guest). An atom of N (2.7 Å from the guest) lies off the sites, or shares one. An atom of N (3.9 Å from the guest) lies off the sites, or shares one.", "guest's nearest atoms' distances, Å": {"Mo": [2.33, 2.33, 2.33, 2.34, 2.36, 2.37], "N": [2.73, 2.86, 2.9, 2.92, 2.97, 2.98, 3.01]}, "guest's Bader charge, e": -0.9, "guest's Bader volume, Å³": 13.5, "quanta of the guest's vibrations, meV": [55, 57, 60], "relaxation volume, Å³": 19.1, "strain energy of the fixed cell, eV": 0.44, "atoms around the guest (x y z from it, Å)": "Mo 1.37 -1.59 -1.00; Mo 1.41 1.55 -1.02; Mo -1.53 -1.58 -0.76; Mo 1.37 0.07 1.90; Mo -1.48 -0.23 1.83; Mo -1.43 1.55 -1.07; N -2.20 1.39 0.80; N 0.02 2.86 0.02; N 0.02 -2.90 0.05; N -0.14 -1.48 -2.51; N -0.04 -1.48 2.57; N -0.16 1.41 2.61; N -0.01 1.45 -2.64; N 2.66 1.43 0.80; N 2.68 -1.46 0.88; N -2.81 0.00 -1.67; N 2.81 -0.04 -1.71; N -2.97 -1.41 0.81; Mo 1.35 -0.08 -3.23"}, "the highest saddle for travel within the (1 0 0) plane, in r²SCAN": {"on a hop in which": "the guest moves 1.74 Å", "form": "The guest lies 0.98 Å from the nearest site, which is one of N. Site with no atom of its own within 0.7 Å: N (1.0 Å from the guest). An atom of N (1.6 Å from the guest) lies off the sites, or shares one.", "guest's nearest atoms' distances, Å": {"N": [1.6]}, "guest's Bader charge, e": 0.51, "guest's Bader volume, Å³": 9.5, "quanta of the guest's vibrations across the path, meV": [65, 73], "relaxation volume, Å³": 18.3, "strain energy of the fixed cell, eV": 0.4, "atoms around the guest (x y z from it, Å)": "N 1.14 -0.97 -0.57; Mo -1.22 0.78 -1.63; Mo -1.28 -1.04 1.44; N 0.13 0.68 2.27; N 0.52 2.29 -0.46; Mo 1.75 -0.81 1.43; Mo 1.78 0.78 -1.52; Mo -1.12 2.12 1.08; Mo -1.12 -2.17 -1.18; N -2.68 0.63 0.40; Mo 1.69 2.01 1.34; N 0.27 -2.25 2.07; N 3.04 0.68 0.36; N 0.30 0.65 -3.05; N -2.44 -0.78 -2.20; Mo 1.81 -2.46 -1.51; N -2.65 -2.22 0.36"}, "the highest saddle for travel in all three dimensions, in r²SCAN": {"on a hop in which": "the guest moves 1.72 Å and an atom of Mo moves 1.09 Å", "form": "The guest lies 1.09 Å from the nearest site, which is one of Mo. Site with no atom of its own within 0.7 Å: Mo (1.1 Å from the guest). An atom of Mo (2.2 Å from the guest) lies off the sites, or shares one.", "guest's nearest atoms' distances, Å": {"N": [1.66]}, "guest's Bader charge, e": 0.5, "guest's Bader volume, Å³": 10.7, "quanta of the guest's vibrations, meV": [41, 55, 73], "relaxation volume, Å³": 23.1, "strain energy of the fixed cell, eV": 0.64, "atoms around the guest (x y z from it, Å)": "N 1.55 -0.55 -0.25; Mo 0.25 1.86 1.15; Mo -0.55 -0.72 -2.03; Mo -0.51 -2.15 0.65; N -2.08 0.84 -1.10; N -1.87 -0.65 1.55; N 1.42 2.32 -0.34; Mo -0.38 2.30 -1.63; Mo 2.61 0.84 0.82; N 1.09 0.78 2.61; N 0.91 0.82 -2.70; N -1.97 -2.05 -0.99; N 0.90 -1.99 2.30; Mo 2.43 -0.56 -2.08; Mo 2.44 -2.01 0.83; N -1.75 2.33 1.57; Mo -3.11 0.88 0.82; Mo -0.43 -0.65 3.30; N 0.96 -2.00 -2.69"}, "path": {"about": "These hops can be repeated without end, with any steps between forms that differ by under 0.35 Å, which are taken to have no barrier and aren't listed. Energies here are r²SCAN's with the quicker settings, which can be 0.1 eV or more off, over form A, which is the lowest. A form with no energy wasn't fully relaxed in DFT, and its shape may be a learned potential's. A is in none of these hops, so the barrier includes their forms' height over it, and reaching them from A may cost more.", "forms": {"A": {"energy, eV": 0.0, "form": "The guest is on a site of N, 0.03 Å from its centre. Site with no atom of its own within 0.7 Å: N (3.4 Å from the guest). An atom of N (2.7 Å from the guest) lies off the sites, or shares one. An atom of N (3.9 Å from the guest) lies off the sites, or shares one.", "guest's nearest atoms' distances, Å": {"Mo": [2.33, 2.33, 2.33, 2.34, 2.36, 2.37], "N": [2.73, 2.86, 2.9, 2.92, 2.97, 2.98, 3.01]}}, "B": {"energy, eV": null, "form": "The guest is on a site of N, 0.04 Å from its centre. Site with no atom of its own within 0.7 Å: N (3.1 Å from the guest). An atom of N (2.5 Å from the guest) lies off the sites, or shares one. An atom of N (3.6 Å from the guest) lies off the sites, or shares one.", "guest's nearest atoms' distances, Å": {"Mo": [2.29, 2.3, 2.3, 2.32, 2.34, 2.34], "N": [2.52, 2.87, 2.91, 2.97, 2.98, 2.98]}}, "C": {"energy, eV": 1.86, "form": "The guest is on a site of N, 0.36 Å from its centre. An atom of N (1.6 Å from the guest) lies off the sites, or shares one.", "guest's nearest atoms' distances, Å": {"N": [1.56]}}, "D": {"energy, eV": 1.84, "form": "The guest is on a site of N, 0.62 Å from its centre. An atom of N (1.6 Å from the guest) lies off the sites, or shares one.", "guest's nearest atoms' distances, Å": {"N": [1.59]}}, "E": {"energy, eV": 2.58, "form": "The guest lies 1.48 Å from the nearest site, which is one of N.", "guest's nearest atoms' distances, Å": {"N": [1.78, 1.94, 2.09], "Mo": [2.28, 2.29]}}}, "hops": [{"from": "B", "to": "C", "top, eV": null, "note": "No saddle was shown to join these forms. The path is a learned potential's or a straight one, which DFT checked only by single points."}, {"from": "D", "to": "E", "in which": "the guest moves 1.74 Å", "top, eV": 3.3}, {"from": "E", "to": "D", "in which": "the guest moves 1.74 Å", "top, eV": 3.3}, {"from": "C", "to": "B", "top, eV": null, "note": "No saddle was shown to join these forms. The path is a learned potential's or a straight one, which DFT checked only by single points."}]}, "notes_on_the_results": {"doubts": ["The fixed cell holds 0.44 eV of strain with the lowest interstitial, and in a larger one its energy would probably be lower by half of that or more.", "The fixed cell holds 0.40 eV of strain with the highest saddle, and in a larger one its energy would probably be lower by half of that or more.", "The fixed cell holds 0.64 eV of strain with the highest saddle of a further direction, and in a larger one its energy would probably be lower by half of that or more.", "At a limiting saddle it's mostly the host's atoms that move, so its prefactor assumes a quantum of 20 meV for them."]}, "run_times": ["a perfect crystal, relaxed in r²SCAN in VASP, 3 runs (1 to 8 atoms): 80 to 1,858 s each on 32 vCPUs (AMD EPYC).", "a perfect crystal, relaxed in PBEsol in VASP, 2 runs (1 to 8 atoms): 40 to 996 s each on 32 vCPUs (AMD EPYC).", "a perfect crystal, relaxed in RPBE in VASP, 2 runs (1 to 8 atoms): 49 to 1,323 s each on 32 vCPUs (AMD EPYC).", "a perfect crystal, relaxed in r²SCAN+rVV10 in VASP, 2 runs (1 to 8 atoms): 50 to 1,572 s each on 32 vCPUs (AMD EPYC).", "a reference gas, relaxed in r²SCAN in VASP, with its vibrations, 4 runs (2 to 4 atoms): 186 to 377 s each on 16 vCPUs (AMD EPYC).", "a reference gas, relaxed in PBEsol in VASP, with its vibrations, 4 runs (2 to 4 atoms): 65 to 195 s each on 16 vCPUs (AMD EPYC, Intel Xeon).", "a reference gas, relaxed in RPBE in VASP, with its vibrations, 4 runs (2 to 4 atoms): 90 to 185 s each on 16 vCPUs (AMD EPYC).", "a reference gas, relaxed in r²SCAN+rVV10 in VASP, with its vibrations, 4 runs (2 to 4 atoms): 446 to 1,448 s each on 16 vCPUs (AMD EPYC).", "single points in r²SCAN and r²SCAN+rVV10 in VASP, with Bader charges by critic2, and r²SCAN's levels on the fine mesh, 9 runs (96 to 97 atoms): 3,830 to 15,031 s each on 32 vCPUs (AMD EPYC, Intel Xeon).", "a PBEsol single point in VASP, on the coarse mesh, 9 runs (96 to 97 atoms): 444 to 642 s each on 16 vCPUs (AMD EPYC, Intel Xeon).", "a RPBE single point in VASP, on the coarse mesh, 9 runs (96 to 97 atoms): 522 to 766 s each on 16 vCPUs (AMD EPYC, Intel Xeon).", "a search for forms and paths with the learned potential PET-OMat-S 1.0, which only proposes structures (97 atoms): 2,182 s on 8 vCPUs (AMD EPYC).", "a search for forms and paths with the learned potential PET-MAD-S 1.6, which only proposes structures (97 atoms): 2,448 s on 8 vCPUs (Intel Xeon).", "the choice of the next runs, with any further paths from the learned potential PET-OMat-S 1.0, 18 runs: 3 to 187 s each on 4 vCPUs (AMD EPYC, Intel Xeon).", "a r²SCAN single point in VASP, to screen a proposed structure, 100 runs (97 atoms): 364 to 1,449 s each on 16 vCPUs (AMD EPYC, Intel Xeon).", "a r²SCAN relaxation in VASP, with the guest's force constants, 8 runs (97 atoms): 1,603 to 3,270 s each on 32 vCPUs (AMD EPYC, Intel Xeon).", "a r²SCAN search for a saddle in VASP, with the guest's force constants and a descent to its ends, 13 runs (97 atoms): 2,449 to 10,249 s each on 32 vCPUs (AMD EPYC, Intel Xeon).", "PBEsol single points in VASP, with and without spin, 2 runs (97 atoms): 1,237 to 1,316 s each on 16 vCPUs (AMD EPYC, Intel Xeon)."]}